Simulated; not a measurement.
{"property": "migration barrier, by several methods", "host": "GaAs", "host_structure": "zinc-blende", "defect": "interstitial Ge", "charge": 2, "unpaired_electrons": 0, "definition": "The highest point of the lowest path that was found on which the guest can travel without end in at least one direction, counted from the defect's lowest form (a form is a relaxed local minimum), at a fixed charge and spin. As for diffusion in equilibrium, the path needn't pass through that form, though a guest that starts there has to get out of it first. The guest may take a host atom's site while that atom stays beside it (within 3.3 Å for the lowest form, unless the path has a lower one, and about 4.7 Å on the way, or 0.3 Å more in the larger cell). It leaves out the energy to form the defect, and any trapping at others. That path is r²SCAN's, for travel in all three dimensions. A rough first look in r²SCAN tried the charges +4, +2 and 0, and set aside +4, for which it had no lowest form that held its carriers. This one was taken as the lowest of the rest over part of the gap. It needn't be the stable one at a given Fermi level.", "in_every_method": "The structures are r²SCAN's, in fixed supercells on the host's r²SCAN lattice, and the other methods' values are at those. A method shares the doubts of those that it builds on. There is no zero-point, thermal or spin–orbit term, and the two functionals have no added dispersion term. The values are for supercells with no spin polarisation, and a state with opposite moments on two parts of the defect can be lower. A charged cell has a uniform background, and no correction, which would nearly cancel in a barrier.", "check_against_measurements": "The measured barriers were of guests and vacancies, mostly in silicon, all under 2.1 eV, and none of a halogen. RPA+ and CCSD(T) came no nearer than r²SCAN. The search can miss a lower form or path, which no later method would mend, and a measured barrier can include trapping or be along a harder direction.", "methods": [{"method": "r²SCAN", "program": "dft", "how": "Plane-wave PAW DFT, on the host's r²SCAN lattice, with the supercell fixed and all atoms free. Forms were relaxed from many starts and joined by climbing-image elastic bands, in r²SCAN at 420 eV, in 64 sites with 2×2×2 k-points. The search then went on from its low forms and hops in 216 sites with one mean-value k-point. In all it took 89 relaxations and 62 bands in r²SCAN. r²SCAN's barrier is from single points on the deciding structures, at 520 eV with 2×2×2 k-points. Those runs were made earlier, and aren't among the times below.", "known_error": "It missed 20 measured barriers in covalent semiconductors by 0.11 eV on average (at worst 0.75 too low).", "barrier_eV": 1.35}, {"method": "HSE06", "program": "dft", "how": "r²SCAN's value, plus the change from r²SCAN to HSE06 in self-consistent single points, in 64 sites at 520 eV with 2×2×2 k-points.", "known_error": "It missed 20 measured barriers in covalent semiconductors by 0.14 eV on average (at worst 0.76 too low).", "barrier_eV": 1.49}, {"method": "RPA+ on r²SCAN's orbitals", "program": "dft", "how": "r²SCAN's value, plus the change from r²SCAN to exact exchange with random-phase correlation and a local short-range correction, evaluated once on r²SCAN's orbitals. That is for the whole cell of 64 sites at 500 eV, without the cores' correlation, at the one k-point (½, ½, 0).", "known_error": "It missed 19 measured barriers in covalent semiconductors by 0.11 eV on average (at worst 0.78 too low). Another k-point moved its change by up to 0.24 eV in a test with a small gap, and by 0.03 or less in four others.", "barrier_eV": 1.34, "each_run_with_its_scf": ["33.8 minutes on 32 vCPUs, with 25 GiB", "34.1 minutes on 32 vCPUs, with 25 GiB"]}, {"method": "RPA+ on HSE06's orbitals", "program": "dft", "how": "HSE06's value, plus the change from HSE06 to exact exchange with random-phase correlation and a local short-range correction, evaluated once on HSE06's orbitals. That is for the whole cell of 64 sites at 500 eV, without the cores' correlation, at the one k-point (½, ½, 0).", "known_error": "It missed 20 measured barriers in covalent semiconductors by 0.11 eV on average (at worst 0.77 too low). Other k-points moved its change by up to 0.05 eV in five hops in Si and Ge.", "barrier_eV": 1.36, "each_run_with_its_scf": ["41.6 minutes on 32 vCPUs, with 32 GiB", "43.5 minutes on 32 vCPUs, with 33 GiB"]}, {"method": "CCSD(T) embedded in RPA+", "program": "dft", "how": "The value in RPA+ on HSE06's orbitals, plus the change when coupled cluster with singles, doubles and perturbative triples replaces it for a region around the defect, in the same cell and at the same k-point. It keeps about 8 to 11 virtual natural orbitals for each occupied one, with an MP2 correction for more. The rest of the crystal stays in RPA+.", "known_error": "It missed 20 measured barriers in covalent semiconductors by 0.11 eV on average (at worst 0.73 too low). A larger region or more virtual orbitals moved it by up to 0.03 eV in five simple closed-shell hops.", "why_null": "It wasn't run, since a region of whole shells, with all the nearest neighbours of the atoms that change, would have over about 48 occupied orbitals, the limit that was set for these machines' memory.", "barrier_eV": null}], "structures": {"about": "r²SCAN's places in the smaller cell, in Å, of the atoms near the change, at the minimum and then at the saddle, where like atoms are paired by nearness. The saddle needn't lie beside the minimum, so the arrows needn't show a single hop, and an atom's periodic image may be nearer to the guest than the place that is shown.", "unit_cell_ang": [[5.667, 0.0, 0.0], [0.0, 5.667, 0.0], [0.0, 0.0, 5.667]], "supercell_ang": [[0.0, -11.334, 0.0], [-11.334, 0.0, 0.0], [0.0, 0.0, -11.334]], "atoms": ["Ge 0.00 0.00 0.00 → 1.64 0.14 -0.13", "As 2.85 0.01 0.00 → 3.57 -0.67 0.68", "Ga 1.52 1.56 -1.54 → 0.95 1.80 -1.79", "Ga 4.24 -1.43 -1.44 → 4.37 -1.57 -1.53", "Ga 4.25 1.46 1.45 → 4.37 1.54 1.58", "Ga 1.52 -1.53 1.55 → 1.28 -1.70 1.71", "Ga -1.56 -1.52 -1.54 → -1.48 -1.39 -1.43", "Ga -1.55 1.54 1.53 → -1.48 1.44 1.40", "As -0.02 -2.85 0.00 → -0.03 -2.83 -0.03", "As -0.02 0.01 -2.87 → -0.14 0.00 -2.97", "As -0.02 0.01 2.87 → -0.03 0.04 2.84", "As -0.02 2.88 0.00 → -0.15 2.98 0.01", "As -2.89 0.01 0.00 → -2.87 0.01 0.00", "As 5.64 -2.82 0.00 → 5.74 -2.91 -0.01", "As 5.65 0.01 2.83 → 5.74 0.02 2.92"]}, "run_times": ["r²SCAN single point, in the DFT code, 2 runs (65 atoms): 26 to 27 s each on 16 vCPUs (AMD EPYC).", "HSE06 single point, in the DFT code, 2 runs (65 atoms): 189 to 196 s each on 16 vCPUs (AMD EPYC).", "RPA+ single point on r²SCAN's orbitals, in the DFT code, 2 runs (65 atoms): 2,031 to 2,050 s each on 32 vCPUs (AMD EPYC).", "RPA+ single point on HSE06's orbitals, in the DFT code, 2 runs (65 atoms): 2,499 to 2,609 s each on 32 vCPUs (AMD EPYC)."]}